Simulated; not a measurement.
{"material": "Pnna GeAsSe(001) on Ia-3 Y₂O₃(110)", "family": "junctions of semiconductors and insulators", "design": {"substrate": "Y2O3", "film": "GeAsSe", "fit": 1}, "method": "One abrupt interface between two stoichiometric slabs in vacuum, at 0 K, with the film strained to the substrate. Indices are on the axes of each space group's standard setting. Each crystal was relaxed beforehand in r²SCAN+rVV10 in VASP. The learned potential PET-MAD ranked its faces and endings, and with D3 chose the arrangement, and but for magnetic metals and some other magnets set the film's thinning and inner displacements and each slab's far face, which DFT holds as they are. r²SCAN+rVV10 in our DFT code (PAW, 480 eV, dipole correction) relaxed up to 6 Å on each side of the interface, and the same atoms of each slab alone, for up to three pairs of endings. The values are those of the pair with the highest work of separation less the cost of its two cuts, which is the potential's less what the bare slabs gain in DFT. Band edges are those of the unstrained bulk crystals in HSE06, plus any spin–orbit shift from r²SCAN in VASP, lined up by the atoms' potentials in each slab's middle, and followed to the interface along any field there.", "check_against_measurements": {"summary": "The valence offsets were compared with published measurements on 103 pairs, whatever face was measured, and the conduction offsets on 40, many of them derived from measured gaps. They were 0.91 and 0.93 eV off (root mean square). Half of the valence offsets were within 0.38 eV, but 19 missed by over 1 eV, and the worst by 3.9 eV. Sorted afterwards, those with a face that is said to be made neutral by a partly filled plane, or with a warning of a field, did no better than predicting no change, and those with a gap of over 6 eV were about 1.2 eV off. The work and the dipole are unchecked. About a fifth of the library was added after this comparison: most of its magnets, ordered alloys and semimetals, every crystal of over 24 atoms, and those with Pr, Nd or a noble gas.", "properties": {"valence offset": {"bar": "missed, with a mean error in a change of 0.92 eV, against a bar of 0.35 and 1.76 for predicting no change", "least_change_taken_as_resolved": "0.95 eV"}, "conduction offset": {"bar": "missed, with a mean error in a change of 0.70 eV, against a bar of 0.35 and 1.42 for predicting no change", "least_change_taken_as_resolved": "0.95 eV"}}}, "warnings": ["Only those faces of Y₂O₃ that have small cells were tried, so it may have one of lower energy.", "Nothing tests how far the two crystals would react in time, or whether this interface could be grown. Other faces, endings or oxygen contents can give very different values."], "substrate": {"formula": "Y2O3", "space_group": "Ia-3", "lattice_lengths_A": [10.585, 10.585, 10.585], "face": "(110)", "cells_in_the_ending": 1, "outer_planes_before_relaxing": "Y₃O₃, YO₃ at 0.4 Å, YO₃ at 1.9 Å, Y₃O₂ at 2.2 Å", "on_the_relaxed_bare_face": "each element's outermost atom lies at a depth of 0.0 Å for O and 0.1 Å for Y", "hse06_gap_eV": 5.68, "r2scan_rvv10_gap_without_spin_orbit_coupling_eV": 4.61, "spin_orbit_coupling_included": true, "bare_ionisation_energy_eV": 5.93, "bare_electron_affinity_eV": 0.25}, "film": {"formula": "GeAsSe", "space_group": "Pnna", "lattice_lengths_A": [5.091, 10.189, 11.843], "face": "(001)", "cells_in_the_ending": 1, "outer_planes_before_relaxing": "As₂Se₂, Ge₃ at 1.6 Å, Ge at 1.8 Å", "on_the_relaxed_bare_face": "each element's outermost atom lies at a depth of 0.0 Å for Se, 0.3 Å for As and 1.4 Å for Ge", "note": "The lattice lengths are the unstrained crystal's, and the bare levels the strained film's.", "hse06_gap_eV": 2.28, "r2scan_rvv10_gap_without_spin_orbit_coupling_eV": 1.83, "spin_orbit_coupling_included": true, "bare_ionisation_energy_eV": 6.06, "bare_electron_affinity_eV": 3.79}, "fit": "3 cells of GeAsSe(001) on 2 of Y₂O₃(110), with [010] along [001], in 158.5 Å² and 344 atoms; the film is strained by +3.9% and −2.0% in the plane and −0.4% along its normal", "values": {"valence_offset_eV": 0.44, "conduction_offset_eV": -2.97, "work_of_separation_J_per_m2": 0.39, "shortest_distance_across_A": 2.65, "interface_dipole_eV": 0.57, "alignment": "straddling (type I), with the lower conduction edge in GeAsSe and the higher valence edge in GeAsSe"}, "standard_errors": {"work_of_separation_J_per_m2": 0.01, "valence_offset_eV": 0.01, "conduction_offset_eV": 0.01, "interface_dipole_eV": 0.08, "shortest_distance_across_A": 0.08}, "definitions": {"valence_offset_eV": "The film's valence edge less the substrate's.", "conduction_offset_eV": "The film's conduction edge less the substrate's.", "work_of_separation_J_per_m2": "The energy to part the interface into two relaxed slabs, with the film still strained.", "shortest_distance_across_A": "The shortest distance between an atom of the substrate and one of the film.", "interface_dipole_eV": "How far joining raises the film's levels against the substrate's, from where a common vacuum level puts them.", "standard_errors": "Rough allowances for tied endings, a field in a slab, charge in r²SCAN's bands or a semimetal's gap on the k-mesh. They aren't statistical, and leave out the method's own error."}, "search": ["the learned potential PET-MAD, with D3's dispersion, relaxed 32 placings of 2 pairs of endings, and has a work of separation of 0.52 J/m² for this one", "Y₂O₃ ends, before relaxing and in one cell of its face, in Y₃O₃, YO₃ at 0.4 Å, YO₃ at 1.9 Å, Y₃O₂ at 2.2 Å", "GeAsSe ends, before relaxing and in one cell of its face, in As₂Se₂, Ge₃ at 1.6 Å, Ge at 1.8 Å"], "other_endings": ["in the same DFT with Y₂O₃ ending in YO₃, Y₃O₂ at 0.4 Å, O at 0.6 Å, Y₃O₃ at 2.1 Å, which ranks 0.02 J/m² behind: valence offset +0.45 eV, conduction offset −2.95 eV, dipole +0.42 eV and work of separation 0.38 J/m², with a bare ionisation energy of 6.10 eV for Y₂O₃ and As–O nearest across (its joined cell's furthest atom, of O, moved 0.32 Å)", "another pair of endings ties with the first, in this ranking or in the potential's alone, so its values could have come first"], "bonding": "shortest distance across 2.65 Å (As–O, the film's atom first); contacts within 1.17 times their covalent radii and 0.7 Å of both atoms' shortest: Se–Y 3.8 per nm² at 3.08–3.62 Å, As–Y 3.2 per nm² at 3.18–3.51 Å", "structure": {"cell_A": [[6.111, 8.643, 0.0], [-12.223, 8.643, 0.0], [0.0, 0.0, 56.0]], "symbols": "O Y O O Y Y O O Y O Y O O O Y Y O O O Y O Y O O Y Y O O Y O Y O O O Y Y O O O Y O Y O O Y Y O O Y O Y O O O Y Y O O O Y O Y O O Y Y O O Y O Y O O O Y Y O O O Y O Y O O Y Y O O Y O Y O O O Y Y O O O Y O Y O O Y Y O O Y O Y O O O Y Y O O O Y O Y O O Y Y O O Y O Y O O O Y Y O O O Y O Y O O Y Y O O Y O Y O O O Y Y O O O Y O Y O O Y Y O O Y O Y O O O Y Y O O O Y O Y O O Y Y O O Y O Y O O O Y Y O O O Y Se Se As As Ge Ge Ge Ge As As Se Se Se Se As As Ge Ge Ge Ge As As Se Se Se Se As As Ge Ge Ge Ge As As Se Se Se Se As As Ge Ge Ge Ge As As Se Se Se Se As As Ge Ge Ge Ge As As Se Se Se Se As As Ge Ge Ge Ge As As Se Se Se Se As As Ge Ge Ge Ge As As Se Se Se Se As As Ge Ge Ge Ge As As Se Se Se Se As As Ge Ge Ge Ge As As Se Se Se Se As As Ge Ge Ge Ge As As Se Se Se Se As As Ge Ge Ge Ge As As Se Se Se Se As As Ge Ge Ge Ge As As Se Se", "substrate_atoms": 200, "positions_from_the_learned_potential_A": [[0.86, 4.26, 7.58], [-7.91, 8.86, 7.77], [-8.39, 10.98, 7.64], [-5.57, 14.57, 7.8], [1.54, 2.23, 7.95], [4.61, 6.53, 7.97], [2.45, 6.98, 7.84], [-3.71, 10.61, 8.15], [-1.24, 4.17, 8.12], [-9.96, 8.66, 8.19], [1.72, 5.35, 9.29], [5.25, 7.83, 9.52], [-6.97, 9.46, 9.59], [-8.18, 13.87, 9.57], [-7.81, 11.64, 9.68], [-1.72, 7.27, 9.6], [-5.62, 12.03, 9.82], [2.09, 3.11, 9.87], [-0.47, 5.4, 9.82], [-4.75, 9.9, 9.93], [-0.73, 8.54, 11.24], [4.38, 6.63, 11.36], [2.06, 6.44, 11.31], [-0.46, 2.31, 11.5], [-1.51, 4.33, 11.57], [-7.64, 8.64, 11.59], [-5.64, 14.98, 11.64], [-8.17, 10.86, 11.81], [-10.49, 10.67, 11.81], [-5.37, 8.72, 11.9], [-1.33, 7.42, 13.2], [-5.64, 11.88, 13.27], [-8.17, 14.23, 13.28], [-0.47, 5.26, 13.36], [1.73, 5.68, 13.44], [-4.38, 10.0, 13.44], [2.06, 3.47, 13.52], [0.86, 7.84, 13.59], [-11.36, 9.45, 13.6], [-7.84, 12.02, 13.68], [3.92, 8.64, 14.99], [-4.78, 13.1, 15.07], [-2.33, 6.71, 15.07], [-8.44, 10.48, 15.23], [-7.64, 15.12, 15.31], [1.53, 2.16, 15.31], [-0.73, 2.48, 15.39], [2.33, 6.25, 15.55], [1.73, 8.5, 15.55], [-6.97, 12.97, 15.63], [-4.38, 9.58, 16.94], [2.19, 3.52, 17.02], [-0.86, 5.12, 17.03], [-11.23, 9.5, 17.1], [-1.73, 7.28, 17.18], [-7.84, 11.6, 17.18], [0.47, 7.7, 17.26], [5.12, 7.38, 17.34], [-6.58, 9.72, 17.34], [1.33, 5.54, 17.42], [-6.84, 12.87, 18.73], [1.33, 2.3, 18.81], [-4.05, 10.76, 18.81], [2.58, 6.62, 18.97], [-7.64, 8.64, 19.05], [-1.53, 4.32, 19.05], [-8.69, 10.66, 19.13], [-2.06, 6.52, 19.29], [-7.44, 14.98, 19.3], [0.73, 4.41, 19.37], [-7.44, 11.75, 20.7], [0.46, 7.55, 20.73], [-11.22, 9.89, 20.76], [-6.58, 9.57, 20.83], [-4.39, 10.0, 20.93], [1.73, 5.66, 20.94], [5.12, 7.79, 20.98], [-5.24, 12.18, 21.07], [-8.31, 13.77, 21.06], [-1.74, 7.69, 21.15], [0.87, 4.29, 22.51], [-7.84, 8.74, 22.57], [-8.48, 10.98, 22.51], [-5.4, 14.83, 22.73], [1.5, 2.13, 22.86], [4.54, 6.49, 22.88], [2.31, 6.78, 22.86], [-3.8, 10.57, 23.03], [-1.35, 4.21, 23.16], [-10.04, 8.6, 23.21], [1.76, 5.16, 24.39], [5.32, 7.89, 24.48], [-6.93, 9.45, 24.43], [-8.24, 13.68, 24.36], [-7.88, 11.57, 24.55], [-1.73, 7.31, 24.56], [-5.69, 11.95, 24.57], [2.08, 3.01, 24.78], [-0.38, 5.65, 24.77], [-4.92, 9.9, 24.8], [-2.2, 12.9, 7.58], [1.26, 8.86, 7.77], [0.77, 10.98, 7.64], [-2.52, 5.92, 7.8], [-1.51, 10.87, 7.95], [-4.56, 6.53, 7.97], [-6.72, 6.98, 7.84], [-0.66, 1.96, 8.15], [-4.3, 12.81, 8.12], [-0.79, 8.66, 8.19], [-7.44, 5.35, 9.29], [-3.91, 7.83, 9.52], [2.2, 9.46, 9.59], [-5.13, 5.23, 9.57], [1.35, 11.64, 9.68], [-4.77, 15.91, 9.6], [-2.56, 3.38, 9.82], [-0.97, 11.75, 9.87], [-3.52, 14.04, 9.82], [-1.69, 1.26, 9.93], [-9.9, 8.54, 11.24], [-4.79, 6.63, 11.36], [-7.11, 6.44, 11.31], [-3.52, 10.95, 11.5], [-4.57, 12.97, 11.57], [1.52, 8.64, 11.59], [-2.58, 6.34, 11.64], [1.0, 10.86, 11.81], [-1.32, 10.67, 11.81], [3.8, 8.72, 11.9], [-4.38, 16.06, 13.2], [-2.58, 3.24, 13.27], [-5.12, 5.59, 13.28], [-3.53, 13.9, 13.36], [-7.44, 5.68, 13.44], [-1.33, 1.36, 13.44], [-0.99, 12.11, 13.52], [-8.31, 7.84, 13.59], [-2.19, 9.45, 13.6], [1.33, 12.02, 13.68], [-5.25, 8.64, 14.99], [-1.73, 4.46, 15.07], [-5.38, 15.36, 15.07], [0.73, 10.48, 15.23], [-4.58, 6.48, 15.31], [-1.53, 10.8, 15.31], [-3.78, 11.13, 15.39], [-6.84, 6.25, 15.55], [-7.44, 8.5, 15.55], [-3.92, 4.33, 15.63], [-1.33, 0.94, 16.94], [-0.86, 12.16, 17.02], [-3.92, 13.77, 17.03], [-2.06, 9.5, 17.1], [-4.78, 15.92, 17.18], [1.33, 11.6, 17.18], [-8.69, 7.7, 17.26], [-4.05, 7.38, 17.34], [2.58, 9.72, 17.34], [-7.84, 5.54, 17.42], [-3.78, 4.23, 18.73], [-1.73, 10.94, 18.81], [-0.99, 2.12, 18.81], [-6.58, 6.62, 18.97], [1.53, 8.64, 19.05], [-4.58, 12.96, 19.05], [0.47, 10.66, 19.13], [-5.12, 15.17, 19.29], [-4.38, 6.34, 19.3], [-2.33, 13.05, 19.37], [-4.37, 3.12, 20.69], [-8.71, 7.55, 20.74], [-2.06, 9.88, 20.75], [2.6, 9.58, 20.81], [-1.33, 1.36, 20.93], [-7.42, 5.67, 20.93], [-4.05, 7.79, 20.98], [-2.17, 3.55, 21.1], [-5.24, 5.15, 21.07], [-4.8, 16.34, 21.16], [-2.14, 12.92, 22.46], [1.34, 8.76, 22.54], [0.71, 10.99, 22.47], [-2.34, 6.2, 22.76], [-1.53, 10.78, 22.82], [-4.62, 6.54, 22.9], [-6.86, 6.78, 22.86], [-0.75, 1.9, 23.03], [-4.4, 12.84, 23.1], [-0.85, 8.62, 23.15], [-1.3, 13.77, 24.35], [-3.83, 7.98, 24.49], [2.22, 9.47, 24.39], [-5.17, 5.08, 24.38], [1.32, 11.61, 24.53], [-4.81, 15.85, 24.58], [-2.56, 3.26, 24.66], [-0.91, 11.64, 24.72], [-3.44, 14.19, 24.67], [4.26, 9.81, 24.76], [-6.46, 5.21, 48.42], [-0.78, 10.16, 48.42], [-0.37, 6.48, 48.11], [-2.79, 6.01, 48.11], [-0.56, 12.0, 46.97], [-0.26, 8.55, 46.74], [-2.9, 3.94, 46.74], [-3.62, 7.68, 46.49], [1.65, 9.34, 45.36], [1.31, 11.79, 45.36], [-5.28, 6.81, 45.06], [-1.96, 8.55, 45.06], [0.06, 7.09, 42.45], [-3.22, 5.39, 42.45], [-0.73, 13.23, 42.2], [-0.4, 10.78, 42.2], [-1.58, 6.24, 40.98], [-4.94, 5.38, 40.8], [-2.3, 9.98, 40.79], [1.48, 10.56, 40.6], [-4.83, 7.43, 39.38], [-2.4, 7.93, 39.38], [1.24, 8.72, 39.13], [-4.39, 3.76, 39.13], [-6.45, 5.17, 36.54], [-0.83, 10.13, 36.54], [-0.39, 6.46, 36.28], [-2.81, 5.96, 36.29], [-0.58, 11.97, 35.07], [-0.28, 8.52, 34.88], [-2.93, 3.91, 34.88], [-3.64, 7.65, 34.68], [1.62, 9.31, 33.47], [1.28, 11.76, 33.47], [-5.29, 6.8, 33.22], [-2.0, 8.51, 33.22], [0.03, 7.1, 30.6], [-3.32, 5.5, 30.65], [-0.83, 13.22, 30.25], [-0.44, 10.78, 30.31], [-1.61, 6.19, 29.17], [-5.0, 5.4, 28.95], [-2.31, 9.99, 28.9], [1.51, 10.52, 28.81], [-4.89, 7.42, 27.5], [-2.46, 7.89, 27.61], [1.35, 8.74, 27.25], [-4.14, 3.75, 27.44], [-10.53, 8.09, 48.42], [-4.85, 13.04, 48.42], [-4.45, 9.36, 48.11], [-6.86, 8.89, 48.11], [-4.63, 14.89, 46.97], [-4.34, 11.43, 46.74], [-6.97, 6.82, 46.74], [-7.69, 10.56, 46.49], [-2.43, 12.22, 45.36], [-2.77, 14.67, 45.36], [-9.35, 9.69, 45.06], [-6.03, 11.44, 45.06], [-4.01, 9.97, 42.45], [-7.3, 8.27, 42.45], [-4.8, 16.11, 42.2], [-4.47, 13.66, 42.2], [-5.66, 9.12, 40.98], [-9.02, 8.26, 40.8], [-6.37, 12.86, 40.79], [-2.6, 13.44, 40.6], [-8.9, 10.31, 39.38], [-6.48, 10.81, 39.38], [-2.84, 11.6, 39.13], [-8.47, 6.64, 39.13], [-10.52, 8.05, 36.54], [-4.9, 13.01, 36.54], [-4.46, 9.34, 36.28], [-6.89, 8.84, 36.29], [-4.66, 14.85, 35.07], [-4.35, 11.4, 34.88], [-7.0, 6.79, 34.88], [-7.72, 10.53, 34.68], [-2.45, 12.19, 33.47], [-2.79, 14.64, 33.47], [-9.36, 9.68, 33.22], [-6.07, 11.39, 33.22], [-3.97, 9.92, 30.61], [-7.31, 8.26, 30.68], [-4.84, 16.11, 30.31], [-4.51, 13.66, 30.28], [-5.64, 9.05, 29.21], [-9.0, 8.28, 29.01], [-6.35, 12.93, 28.81], [-2.7, 13.44, 28.64], [-8.9, 10.28, 27.54], [-6.46, 10.75, 27.63], [-2.86, 11.57, 27.19], [-8.6, 6.71, 27.23], [-2.38, 2.32, 48.42], [3.29, 7.28, 48.42], [-8.52, 12.24, 48.11], [1.29, 3.13, 48.11], [3.51, 9.12, 46.97], [3.81, 5.67, 46.74], [-11.05, 9.7, 46.74], [0.46, 4.8, 46.49], [-6.5, 15.1, 45.36], [5.38, 8.91, 45.36], [-1.2, 3.93, 45.06], [2.11, 5.67, 45.06], [-8.09, 12.86, 42.45], [0.85, 2.51, 42.45], [3.35, 10.35, 42.2], [3.68, 7.9, 42.2], [-9.73, 12.0, 40.98], [-0.87, 2.5, 40.8], [1.78, 7.1, 40.79], [-6.67, 16.32, 40.6], [-0.75, 4.55, 39.38], [1.67, 5.05, 39.38], [-6.91, 14.48, 39.13], [-0.32, 0.88, 39.13], [-2.38, 2.29, 36.54], [3.25, 7.25, 36.54], [-8.54, 12.22, 36.28], [1.26, 3.08, 36.29], [3.49, 9.09, 35.07], [3.8, 5.63, 34.88], [-11.08, 9.67, 34.88], [0.43, 4.77, 34.68], [-6.53, 15.07, 33.47], [5.36, 8.88, 33.47], [-1.22, 3.92, 33.22], [2.08, 5.63, 33.22], [-8.07, 12.93, 30.46], [0.89, 2.57, 30.62], [3.36, 10.26, 30.42], [3.7, 7.81, 30.31], [-9.74, 12.02, 29.07], [-0.9, 2.58, 29.04], [1.74, 7.1, 28.94], [-6.69, 16.29, 28.67], [-0.87, 4.53, 27.47], [1.55, 5.07, 27.56], [-6.85, 14.54, 27.08], [-0.21, 0.97, 27.35]], "relaxed_positions_A": [[0.86, 4.26, 7.58], [-7.91, 8.86, 7.77], [-8.39, 10.98, 7.64], [-5.57, 14.57, 7.8], [1.54, 2.23, 7.95], [4.61, 6.53, 7.97], [2.45, 6.98, 7.84], [-3.71, 10.61, 8.15], [-1.24, 4.17, 8.12], [-9.96, 8.66, 8.19], [1.72, 5.35, 9.29], [5.25, 7.83, 9.52], [-6.97, 9.46, 9.59], [-8.18, 13.87, 9.57], [-7.81, 11.64, 9.68], [-1.72, 7.27, 9.6], [-5.62, 12.03, 9.82], [2.09, 3.11, 9.87], [-0.47, 5.4, 9.82], [-4.75, 9.9, 9.93], [-0.73, 8.54, 11.24], [4.38, 6.63, 11.36], [2.06, 6.44, 11.31], [-0.46, 2.31, 11.5], [-1.51, 4.33, 11.57], [-7.64, 8.64, 11.59], [-5.64, 14.98, 11.64], [-8.17, 10.86, 11.81], [-10.49, 10.67, 11.81], [-5.37, 8.72, 11.9], [-1.33, 7.42, 13.2], [-5.64, 11.88, 13.27], [-8.17, 14.23, 13.28], [-0.47, 5.26, 13.36], [1.73, 5.68, 13.44], [-4.38, 10.0, 13.44], [2.06, 3.47, 13.52], [0.86, 7.84, 13.59], [-11.36, 9.45, 13.6], [-7.84, 12.02, 13.68], [3.92, 8.64, 14.99], [-4.78, 13.1, 15.07], [-2.33, 6.71, 15.07], [-8.44, 10.48, 15.23], [-7.64, 15.12, 15.31], [1.53, 2.16, 15.31], [-0.73, 2.48, 15.39], [2.33, 6.25, 15.55], [1.73, 8.5, 15.55], [-6.97, 12.97, 15.63], [-4.38, 9.58, 16.94], [2.19, 3.52, 17.02], [-0.86, 5.12, 17.03], [-11.23, 9.5, 17.1], [-1.73, 7.28, 17.18], [-7.84, 11.6, 17.18], [0.47, 7.7, 17.26], [5.12, 7.38, 17.34], [-6.58, 9.72, 17.34], [1.33, 5.54, 17.42], [-6.84, 12.87, 18.73], [1.33, 2.3, 18.81], [-4.05, 10.76, 18.81], [2.58, 6.62, 18.97], [-7.64, 8.64, 19.05], [-1.53, 4.32, 19.05], [-8.69, 10.66, 19.13], [-2.06, 6.52, 19.29], [-7.44, 14.98, 19.3], [0.73, 4.41, 19.37], [-7.44, 11.75, 20.68], [0.46, 7.54, 20.74], [-11.22, 9.89, 20.78], [-6.58, 9.57, 20.85], [-4.39, 10.0, 20.91], [1.73, 5.67, 20.92], [5.12, 7.79, 21.0], [-5.24, 12.18, 21.09], [-8.31, 13.77, 21.08], [-1.74, 7.69, 21.13], [0.85, 4.3, 22.53], [-7.85, 8.74, 22.55], [-8.49, 10.99, 22.5], [-5.4, 14.82, 22.74], [1.49, 2.12, 22.85], [4.54, 6.49, 22.87], [2.31, 6.78, 22.86], [-3.8, 10.56, 23.02], [-1.36, 4.17, 23.15], [-10.04, 8.61, 23.2], [1.76, 5.16, 24.36], [5.33, 7.87, 24.52], [-6.94, 9.45, 24.43], [-8.25, 13.7, 24.38], [-7.88, 11.58, 24.51], [-1.74, 7.31, 24.53], [-5.68, 11.95, 24.59], [2.09, 3.01, 24.8], [-0.38, 5.64, 24.93], [-4.92, 9.89, 24.76], [-2.2, 12.9, 7.58], [1.26, 8.86, 7.77], [0.77, 10.98, 7.64], [-2.52, 5.92, 7.8], [-1.51, 10.87, 7.95], [-4.56, 6.53, 7.97], [-6.72, 6.98, 7.84], [-0.66, 1.96, 8.15], [-4.3, 12.81, 8.12], [-0.79, 8.66, 8.19], [-7.44, 5.35, 9.29], [-3.91, 7.83, 9.52], [2.2, 9.46, 9.59], [-5.13, 5.23, 9.57], [1.35, 11.64, 9.68], [-4.77, 15.91, 9.6], [-2.56, 3.38, 9.82], [-0.97, 11.75, 9.87], [-3.52, 14.04, 9.82], [-1.69, 1.26, 9.93], [-9.9, 8.54, 11.24], [-4.79, 6.63, 11.36], [-7.11, 6.44, 11.31], [-3.52, 10.95, 11.5], [-4.57, 12.97, 11.57], [1.52, 8.64, 11.59], [-2.58, 6.34, 11.64], [1.0, 10.86, 11.81], [-1.32, 10.67, 11.81], [3.8, 8.72, 11.9], [-4.38, 16.06, 13.2], [-2.58, 3.24, 13.27], [-5.12, 5.59, 13.28], [-3.53, 13.9, 13.36], [-7.44, 5.68, 13.44], [-1.33, 1.36, 13.44], [-0.99, 12.11, 13.52], [-8.31, 7.84, 13.59], [-2.19, 9.45, 13.6], [1.33, 12.02, 13.68], [-5.25, 8.64, 14.99], [-1.73, 4.46, 15.07], [-5.38, 15.36, 15.07], [0.73, 10.48, 15.23], [-4.58, 6.48, 15.31], [-1.53, 10.8, 15.31], [-3.78, 11.13, 15.39], [-6.84, 6.25, 15.55], [-7.44, 8.5, 15.55], [-3.92, 4.33, 15.63], [-1.33, 0.94, 16.94], [-0.86, 12.16, 17.02], [-3.92, 13.77, 17.03], [-2.06, 9.5, 17.1], [-4.78, 15.92, 17.18], [1.33, 11.6, 17.18], [-8.69, 7.7, 17.26], [-4.05, 7.38, 17.34], [2.58, 9.72, 17.34], [-7.84, 5.54, 17.42], [-3.78, 4.23, 18.73], [-1.73, 10.94, 18.81], [-0.99, 2.12, 18.81], [-6.58, 6.62, 18.97], [1.53, 8.64, 19.05], [-4.58, 12.96, 19.05], [0.47, 10.66, 19.13], [-5.12, 15.17, 19.29], [-4.38, 6.34, 19.3], [-2.33, 13.05, 19.37], [-4.37, 3.12, 20.67], [-8.71, 7.55, 20.76], [-2.06, 9.87, 20.75], [2.6, 9.58, 20.82], [-1.33, 1.36, 20.91], [-7.42, 5.68, 20.91], [-4.04, 7.79, 21.0], [-2.18, 3.55, 21.12], [-5.23, 5.14, 21.09], [-4.8, 16.34, 21.14], [-2.15, 12.92, 22.46], [1.34, 8.75, 22.52], [0.7, 10.99, 22.46], [-2.32, 6.18, 22.78], [-1.53, 10.77, 22.8], [-4.62, 6.53, 22.88], [-6.85, 6.79, 22.85], [-0.76, 1.9, 23.04], [-4.39, 12.83, 23.09], [-0.85, 8.62, 23.14], [-1.29, 13.78, 24.31], [-3.82, 7.97, 24.5], [2.21, 9.47, 24.39], [-5.16, 5.07, 24.37], [1.3, 11.6, 24.49], [-4.8, 15.85, 24.56], [-2.56, 3.26, 24.71], [-0.92, 11.63, 24.72], [-3.42, 14.19, 24.7], [4.25, 9.79, 24.75], [-6.46, 5.21, 48.41], [-0.78, 10.16, 48.41], [-0.37, 6.48, 48.1], [-2.79, 6.01, 48.1], [-0.56, 12.01, 46.96], [-0.26, 8.55, 46.73], [-2.9, 3.94, 46.73], [-3.62, 7.69, 46.49], [1.65, 9.34, 45.35], [1.31, 11.79, 45.35], [-5.28, 6.81, 45.05], [-1.96, 8.56, 45.05], [0.06, 7.1, 42.44], [-3.22, 5.39, 42.44], [-0.73, 13.23, 42.2], [-0.4, 10.78, 42.19], [-1.58, 6.24, 40.98], [-4.94, 5.38, 40.79], [-2.3, 9.98, 40.78], [1.48, 10.56, 40.59], [-4.83, 7.43, 39.38], [-2.4, 7.93, 39.37], [1.24, 8.72, 39.12], [-4.39, 3.76, 39.12], [-6.45, 5.18, 36.53], [-0.83, 10.14, 36.54], [-0.39, 6.47, 36.28], [-2.81, 5.97, 36.28], [-0.59, 11.98, 35.07], [-0.28, 8.52, 34.87], [-2.93, 3.91, 34.87], [-3.64, 7.65, 34.68], [1.62, 9.31, 33.46], [1.28, 11.76, 33.46], [-5.29, 6.8, 33.21], [-2.0, 8.51, 33.21], [0.03, 7.11, 30.57], [-3.28, 5.46, 30.61], [-0.81, 13.24, 30.24], [-0.42, 10.81, 30.29], [-1.59, 6.18, 29.1], [-4.98, 5.41, 28.94], [-2.32, 10.02, 28.89], [1.53, 10.54, 28.78], [-4.89, 7.46, 27.51], [-2.47, 7.93, 27.59], [1.38, 8.74, 27.23], [-4.16, 3.78, 27.39], [-10.53, 8.09, 48.41], [-4.86, 13.04, 48.41], [-4.45, 9.36, 48.1], [-6.86, 8.89, 48.1], [-4.63, 14.89, 46.96], [-4.34, 11.43, 46.73], [-6.97, 6.82, 46.73], [-7.69, 10.57, 46.49], [-2.43, 12.22, 45.35], [-2.77, 14.67, 45.35], [-9.35, 9.7, 45.05], [-6.04, 11.44, 45.05], [-4.01, 9.98, 42.44], [-7.3, 8.27, 42.44], [-4.8, 16.11, 42.2], [-4.47, 13.66, 42.19], [-5.66, 9.13, 40.98], [-9.02, 8.26, 40.79], [-6.37, 12.86, 40.78], [-2.6, 13.44, 40.59], [-8.9, 10.32, 39.38], [-6.48, 10.81, 39.37], [-2.84, 11.6, 39.12], [-8.47, 6.64, 39.12], [-10.53, 8.06, 36.53], [-4.9, 13.02, 36.54], [-4.46, 9.35, 36.28], [-6.89, 8.85, 36.28], [-4.66, 14.86, 35.07], [-4.35, 11.4, 34.87], [-7.0, 6.8, 34.87], [-7.72, 10.53, 34.68], [-2.46, 12.2, 33.46], [-2.79, 14.65, 33.46], [-9.36, 9.69, 33.21], [-6.07, 11.39, 33.21], [-3.97, 9.98, 30.62], [-7.31, 8.25, 30.7], [-4.86, 16.11, 30.33], [-4.52, 13.67, 30.29], [-5.66, 9.08, 29.24], [-9.02, 8.29, 29.04], [-6.37, 12.94, 28.81], [-2.71, 13.46, 28.63], [-8.91, 10.29, 27.57], [-6.49, 10.77, 27.63], [-2.85, 11.6, 27.18], [-8.63, 6.74, 27.25], [-2.38, 2.33, 48.41], [3.29, 7.28, 48.41], [-8.52, 12.24, 48.1], [1.29, 3.13, 48.1], [3.51, 9.13, 46.96], [3.81, 5.67, 46.73], [-11.05, 9.7, 46.73], [0.46, 4.8, 46.49], [-6.5, 15.11, 45.35], [5.38, 8.91, 45.35], [-1.2, 3.93, 45.05], [2.11, 5.68, 45.05], [-8.09, 12.86, 42.44], [0.85, 2.51, 42.44], [3.35, 10.35, 42.2], [3.68, 7.9, 42.19], [-9.73, 12.01, 40.98], [-0.87, 2.5, 40.79], [1.78, 7.1, 40.78], [-6.67, 16.32, 40.59], [-0.76, 4.55, 39.38], [1.67, 5.05, 39.37], [-6.91, 14.48, 39.12], [-0.32, 0.88, 39.12], [-2.38, 2.3, 36.53], [3.25, 7.26, 36.54], [-8.54, 12.23, 36.28], [1.26, 3.09, 36.28], [3.49, 9.1, 35.07], [3.79, 5.64, 34.87], [-11.08, 9.68, 34.87], [0.43, 4.77, 34.68], [-6.53, 15.08, 33.46], [5.36, 8.88, 33.46], [-1.22, 3.92, 33.21], [2.08, 5.63, 33.21], [-8.08, 12.95, 30.49], [0.85, 2.56, 30.63], [3.38, 10.28, 30.38], [3.7, 7.84, 30.3], [-9.76, 12.02, 29.11], [-0.9, 2.63, 28.98], [1.76, 7.11, 28.93], [-6.69, 16.3, 28.65], [-0.8, 4.58, 27.32], [1.62, 5.07, 27.54], [-6.88, 14.53, 27.08], [-0.21, 0.97, 27.35]], "largest_force_eV_per_A": 0.067}, "run_times": ["structure search with the learned potential PET-MAD and D3 (344 atoms): 909 s on 16 vCPUs (AMD EPYC).", "r²SCAN+rVV10 potentials and edges of a bulk crystal in our DFT code, 2 runs (24 to 40 atoms): 9 to 32 s each on 16 vCPUs (AMD EPYC, Intel Xeon).", "HSE06 band edges of a bulk crystal in our DFT code, 2 runs (24 to 40 atoms): 12 to 33 s each on 60 vCPUs (AMD EPYC, Intel Xeon).", "r²SCAN+rVV10 relaxation of a slab in our DFT code, 2 runs (344 atoms): 1,572 to 1,599 s each on 60 vCPUs (Intel Xeon).", "r²SCAN+rVV10 single point of a slab in our DFT code, 2 runs (344 atoms): 346 to 821 s each on 60 vCPUs (Intel Xeon).", "r²SCAN+rVV10 relaxation of a slab in our DFT code, 3 runs (144 to 200 atoms): 219 to 286 s each on 16 vCPUs (AMD EPYC, Intel Xeon).", "r²SCAN+rVV10 single point of a slab in our DFT code, 3 runs (144 to 200 atoms): 90 to 179 s each on 16 vCPUs (AMD EPYC)."]}